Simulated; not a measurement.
{"formula": "Ra3MnN3", "space_group": "P6_3/m", "property": "orbital make-up of the electronic states", "method": {"name": "r²SCAN+rVV10, with Löwdin's projections of the states", "program": "our DFT code", "known_error": "In our tests on 61 crystals, our DFT code and VASP agreed within 0.05 eV on a centre and 1 point on a share nine times in ten, but another choice of orbitals often changes a share by 10 to 60% of itself, and typically moves a centre by 0.1 eV, or by 0.3 for an early metal's d and 0.7 for a metal's p."}, "notes": ["Our DFT code projects the states on free atoms' orbitals, made orthogonal by Löwdin's method, and our own script averages over energy, so counts and shares are approximate.", "A shell's centre is the mean energy of the middle 80% of its filled states, over all its element's atoms, and its marks are the means around their 10% and 90% points. Its count includes its share of the bonds, so a formally empty shell has one too.", "What a shell has below the lowest energy that is counted, as in the 2s bands of N, O and F, is left out, so its count can be short.", "Energies are from the Fermi level, and states are counted down to −12 eV. A shell may have gaps between its marks, so its centre is a mean and needn't be a level. Weight in a distant band can pull a mark far out, and the centre too.", "Densities of states are of both spins, and are converged to about 5%, except beside narrow peaks and in dips. Those at the Fermi level are averaged over about 0.1 eV, so beside a steep edge they take in its tail.", "The rest of the states lies in shells that aren't named, such as most elements' outer s, or in no orbital, as between the atoms. Most metals' empty p shells aren't projected on, so their neighbours' counts and shares take in part of that weight.", "The empty d shell of Ra is projected on for the shares, and not for the counts.", "The d shell of Ra is wide enough to take in part of the neighbours' states, so its weight at the Fermi level can be too high.", "The values leave out spin–orbit coupling.", "The remaining notes are on the crystal's structure and ground state.", "Rough estimates, from structures that learned potentials relaxed, put some other structures of this formula higher, and DFT didn't calculate them.", "Nearly all the compounds of Ra from which the hull is built are copies of like elements' compounds, so a missing competing phase is likelier than usual.", "r²SCAN+rVV10 can give a metal moments that are too large, or that the real one lacks, and can choose the wrong order."], "caution": "The crystal's structure or ground state is in some doubt; see the notes after the results.", "values": {"filled_shells": {"Mn 3d": {"electrons_per_atom": 5.3, "centre_eV": -3.38, "lower_mark_eV": -4.9, "upper_mark_eV": -0.8}, "N 2p": {"electrons_per_atom": 4.3, "centre_eV": -3.41, "lower_mark_eV": -4.7, "upper_mark_eV": -2.1}}, "states_at_the_fermi_level_per_eV_per_atom": 0.27, "mean_states_per_eV_per_atom_in_ranges_from_the_fermi_level": {"−1.5 to 0 eV": 0.29, "−0.3 to 0 eV": 0.37, "0 to 0.3 eV": 0.35, "0 to 1.5 eV": 0.51}, "shares_at_the_fermi_level_percent": {"Mn 3d": 42, "N 2p": 36, "Ra 6d": 15, "the rest": 6}, "states_at_the_fermi_level_per_eV_per_atom_of_its_element": {"Ra 6d": 0.097, "Mn 3d": 0.8, "N 2p": 0.23}}, "structure": {"cell": {"a": 8.346, "c": 5.633}, "sites": [["Ra", "6h", 0.3622, 0.0863, 0.25], ["Mn", "2c", "1/3", "2/3", 0.25], ["N", "6h", 0.1361, 0.6811, 0.25]], "relaxed_in": "r²SCAN+rVV10", "starting_structure": "a guess, made by putting other elements into another crystal's structure, with its cell estimated from like compounds, by learned potentials and a fit to DFT's volumes"}, "ground_state": {"method": "r²SCAN+rVV10", "program": "our DFT code", "energy_above_hull_meV_per_atom": 0, "magnetic_order": "antiferromagnetic"}, "notes_on_the_results": {"notes": ["Within 1.5 eV of the Fermi level the density of states, per eV and atom and averaged over about 0.1 eV, is highest (1.29) at +1.25 eV. Unaveraged, it is under 0.002, as in a gap or a very light band, from about −1.38 to −0.58 eV.", "The remaining notes are on the crystal's structure and ground state.", "One compound that might be among its lowest competing phases, Ra₈Mn₃N₉ (structure by analogy, space group P2_1/c, with 80 atoms in its primitive cell), went uncalculated, so the energy above the hull may be too low."]}, "run_times": {"this_property": ["Our DFT code, r²SCAN+rVV10 single point with density of states, 2 runs (14 atoms, 175 k-points, 972-point k-mesh for the density of states, spin-polarised): 4.7 min each on 16 vCPUs (Intel Xeon).", "Of these, the runs added for the analysis of the shells (methods run: r²SCAN+rVV10) used 75 vCPU-minutes.", "Of these, the runs added for the analysis of the Fermi level (methods run: r²SCAN+rVV10) used 75 vCPU-minutes.", "A calculation may also rest on runs that weren't added for it."]}}